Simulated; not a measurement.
{"property": "how strain changes a point defect's energies", "host": "silicon", "formula": "Si", "defect": "N on a site of Si paired with an interstitial C", "symbol": "N_Si–C_i", "method": "Plane-wave PAW DFT, in a supercell of 256 sites with one k-point away from Γ, Gaussian smearing of 0.01 eV and no symmetry, at 0 K and without vibrations, dispersion or spin–orbit coupling. Each charge starts from its own lowest site, structure and spin, which a search of many sites, rebonded shapes and random moves had found in r²SCAN and HSE06, without strain and with an older build. HSE06 relaxed the atoms to 0.005 eV/Å without strain, and to 0.01 at each strain of the series. DD-r²SCAN and r²SCAN each moved the atoms again, without strain. Each method has its own lattice and elastic constants, and its cutoff's middle is 510 eV in HSE06, 570 eV in DD-r²SCAN and 570 eV in r²SCAN. DD-r²SCAN is a dielectric-dependent global hybrid on r²SCAN, whose 8.5% of exact exchange is the inverse of r²SCAN's optical permittivity. G₀W₀ gives only the slope of the host's gap, on r²SCAN's orbitals and lattice and among 6×6×6 k-points, and warned that its gap or screening isn't converged. Each relaxed cell was searched for lower electronic states, with an open shell's net spin held. A strained one starts from the unstrained structure and magnetic order, so another form may come lower under strain. Dipoles come from the stress less the perfect supercell's, averaged over the defect's own symmetry. Charged formation energies have Kumagai and Oba's correction, with r²SCAN's static permittivity and its slope in the strain. Their dipoles take the band edge's own slope, in place of the program's estimated offset.", "known_error": "Against measurements, and as a share of their mean size, HSE06 missed the volumes of 12 dopants in Si, Ge, GaAs and diamond by 20% on average, the pressure shifts of 16 levels in Si, Ge, GaAs and InP by 19%, and the traceless dipoles of 6 defects in Si and diamond by 26%, with every clear sign right. Most of those levels' shifts are largely the band's own. No other host was checked, and so no oxide or nitride.", "definitions": "Strain and stress are positive in tension. The conventional cell's a lies along x and its b in the plane of x and y, and tensors are listed as xx, yy, zz, yz, xz and xy. The elastic dipole is minus the formation energy's slope in the strain, with the atoms' chemical potentials fixed. The relaxation volume is that energy's slope in the pressure, where 1 Å³ is 6.24 meV/GPa. It's the crystal's change of volume at a fixed number of sites. An atom's listed neighbours are only its nearest, and may leave out bonds that are over about a tenth longer. A charged defect's values depend on where its electrons go, and have the Fermi level tied to the valence band's top unless they name the conduction band. Where a strain splits either edge, dipoles and slopes take its mean, while the series takes the highest valence state and the lowest conduction one. Under biaxial strain the crystal is a film on the named plane with a free face, and under uniaxial stress a bar along the named direction with free sides, both by linear elasticity. Slopes are for the printed orientation under each equivalent plane or direction. The series takes at each sign the one that lowers the energy most, as if the defect could turn. Each charge is oriented and turned by itself, so the difference of two charges' printed slopes needn't be a level's.", "notes": ["At the charges +1, 0 and -1 the added C has taken a site of Si, and the lattice nearby has made room for the Si that it ousted."], "host_crystal": {"space_group": "Fd-3m", "a_b_c_Å": {"HSE06": [5.439, 5.439, 5.439], "DD-r²SCAN": [5.438, 5.438, 5.438], "r²SCAN": [5.444, 5.444, 5.444]}, "volume_per_atom_Å3": {"HSE06": 20.11, "DD-r²SCAN": 20.1, "r²SCAN": 20.17}, "bulk_modulus_GPa": {"HSE06": 98, "DD-r²SCAN": 99, "r²SCAN": 97}, "elastic_constants_in_HSE06_GPa": {"C11": 169, "C12": 63, "C44": 81}, "band_gap_eV": {"HSE06": 1.14, "DD-r²SCAN": 1.13, "r²SCAN": 0.77}, "gap_under_pressure_meV_per_GPa": {"HSE06": -17.8, "DD-r²SCAN": -17.0, "r²SCAN": -17.7, "G₀W₀": -15.4}, "dipole_to_add_per_unit_charge_for_the_conduction_band_in_HSE06_eV": [-1.7, -1.7, -1.7, 0.0, 0.0, 0.0]}, "states": [{"charge": 1, "net_spin_μB": 0, "structure_in_HSE06": {"point_group_within_0.04_Å": "m", "in_words": "One C has 1 Si at 1.86 Å and 3 Si at 2.02 to 2.04 Å, and lies 0.20 Å from a site of Si, which in the perfect crystal has 4 neighbours at a mean 2.35 Å. One N has 3 Si at 1.69 to 1.80 Å, and lies 0.94 Å from a site of Si, which in the perfect crystal has 4 neighbours at a mean 2.35 Å. One Si has 1 N at 1.69 Å, 1 C at 1.86 Å and 1 Si at 2.37 Å, and lies 0.83 Å from a site of Si, which in the perfect crystal has 4 neighbours at a mean 2.35 Å. The host's other largest moves are Si by 0.36 Å, Si by 0.32 Å and Si by 0.32 Å.", "nearest_atoms_Å": ["Si 0.37 0.37 0.30", "N 0.46 0.46 -1.38", "C -0.83 -0.83 1.08", "Si 1.76 -0.61 -2.02", "Si -0.61 1.76 -2.02", "Si 0.38 -1.99 2.19", "Si -1.99 0.38 2.19", "Si -1.93 -1.93 -0.23", "Si 1.94 1.94 1.11"]}, "elastic_dipole_eV": {"HSE06": [-16.7, -16.7, -0.8, -1.2, -1.2, 6.5], "DD-r²SCAN": [-16.6, -16.6, -0.4, -1.2, -1.2, 6.4], "r²SCAN": [-16.2, -16.2, -0.3, -1.2, -1.2, 6.4]}, "relaxation_volume_Å3": {"HSE06": -18.6, "DD-r²SCAN": -18.2, "r²SCAN": -18.1}, "relaxation_volume_with_the_Fermi_level_at_the_conduction_band_Å3": {"HSE06": -21.5, "DD-r²SCAN": -20.9, "r²SCAN": -20.9}, "slopes_of_the_formation_energy": {"meV_per_%_of_biaxial_strain": {"(0 0 1)": {"HSE06": 329, "DD-r²SCAN": 330, "r²SCAN": 323}, "(0 1 0), (1 0 0)": {"HSE06": 51, "DD-r²SCAN": 48, "r²SCAN": 46}}, "meV_per_%_of_strain_under_uniaxial_stress": {"[1 1 0]": {"HSE06": 85, "DD-r²SCAN": 86, "r²SCAN": 84}, "[1 -1 0]": {"HSE06": 223, "DD-r²SCAN": 223, "r²SCAN": 219}, "[1 0 -1], [0 1 -1]": {"HSE06": 11, "DD-r²SCAN": 10, "r²SCAN": 9}, "[0 1 1], [1 0 1]": {"HSE06": 37, "DD-r²SCAN": 35, "r²SCAN": 34}}}}, {"charge": 0, "net_spin_μB": 1, "structure_in_HSE06": {"point_group_within_0.04_Å": "1", "in_words": "One C has 4 Si at 1.91 to 2.01 Å, and lies 0.23 Å from a site of Si, which in the perfect crystal has 4 neighbours at a mean 2.35 Å. One N has 3 Si at 1.73 to 1.79 Å, and lies 0.93 Å from a site of Si, which in the perfect crystal has 4 neighbours at a mean 2.35 Å. One Si has 1 N at 1.73 Å, 1 C at 1.91 Å and 1 Si at 2.36 Å, and lies 0.90 Å from a site of Si, which in the perfect crystal has 4 neighbours at a mean 2.35 Å. The host's other largest moves are Si by 0.39 Å, Si by 0.34 Å and Si by 0.32 Å. The largest moments, in μB, are 0.35 on Si.", "nearest_atoms_Å": ["Si 0.22 0.51 0.30", "N 0.54 0.40 -1.39", "C -0.76 -0.92 1.09", "Si 1.82 -0.66 -2.00", "Si -0.52 1.69 -2.05", "Si 0.45 -2.05 2.15", "Si -1.91 0.30 2.16", "Si -1.84 -1.99 -0.22", "Si 2.01 1.85 1.09"]}, "Bader_charges_and_volumes_in_HSE06": "C -2.62 e and 19.5 Å³; N -2.40 e and 17.4 Å³; Si +1.45 e and 13.2 Å³", "elastic_dipole_eV": {"HSE06": [-17.9, -18.1, -2.0, -1.7, -1.0, 6.2], "DD-r²SCAN": [-17.8, -17.9, -1.7, -1.6, -1.0, 6.0], "r²SCAN": [-17.4, -17.5, -1.6, -1.5, -1.0, 5.9]}, "relaxation_volume_Å3": {"HSE06": -20.7, "DD-r²SCAN": -20.2, "r²SCAN": -20.2}, "slopes_of_the_formation_energy": {"meV_per_%_of_biaxial_strain": {"(0 0 1)": {"HSE06": 345, "DD-r²SCAN": 344, "r²SCAN": 338}, "(0 1 0)": {"HSE06": 65, "DD-r²SCAN": 64, "r²SCAN": 63}, "(1 0 0)": {"HSE06": 68, "DD-r²SCAN": 66, "r²SCAN": 64}}, "meV_per_%_of_strain_under_uniaxial_stress": {"[1 1 0]": {"HSE06": 95, "DD-r²SCAN": 97, "r²SCAN": 95}, "[1 -1 0]": {"HSE06": 227, "DD-r²SCAN": 225, "r²SCAN": 221}, "[1 0 -1]": {"HSE06": 19, "DD-r²SCAN": 19, "r²SCAN": 18}, "[0 1 1]": {"HSE06": 50, "DD-r²SCAN": 48, "r²SCAN": 46}, "[1 0 1]": {"HSE06": 41, "DD-r²SCAN": 41, "r²SCAN": 40}, "[0 1 -1]": {"HSE06": 14, "DD-r²SCAN": 14, "r²SCAN": 14}}}}, {"charge": -1, "net_spin_μB": 0, "structure_in_HSE06": {"point_group_within_0.04_Å": "1", "in_words": "One N has 3 Si at 1.76 to 1.78 Å, and lies 0.92 Å from a site of Si, which in the perfect crystal has 4 neighbours at a mean 2.35 Å. One C has 4 Si at 1.94 to 1.98 Å, and lies 0.24 Å from a site of Si, which in the perfect crystal has 4 neighbours at a mean 2.35 Å. One Si has 1 N at 1.76 Å, 1 C at 1.95 Å and 1 Si at 2.38 Å, and lies 1.00 Å from a site of Si, which in the perfect crystal has 4 neighbours at a mean 2.35 Å. The host's other largest moves are Si by 0.41 Å, Si by 0.35 Å, Si by 0.34 Å and Si by 0.33 Å.", "nearest_atoms_Å": ["Si 0.31 0.14 -0.60", "N -1.39 0.57 -0.38", "C 1.08 -0.70 0.98", "Si -1.98 1.85 0.68", "Si -2.07 -0.47 -1.65", "Si 2.13 0.50 2.09", "Si 2.11 -1.84 -0.28", "Si -0.22 -1.77 2.03", "Si 1.06 2.06 -1.76", "Si -0.52 -1.76 -2.95"]}, "Bader_charges_and_volumes_in_HSE06": "N -2.38 e and 17.2 Å³; C -2.64 e and 19.4 Å³; Si +1.34 e and 13.1 Å³", "elastic_dipole_eV": {"HSE06": [-4.0, -18.5, -19.8, -5.4, 2.7, -0.2], "DD-r²SCAN": [-3.9, -18.6, -19.4, -5.1, 2.5, -0.2], "r²SCAN": [-3.8, -18.2, -19.0, -4.9, 2.4, -0.2]}, "relaxation_volume_Å3": {"HSE06": -23.1, "DD-r²SCAN": -22.6, "r²SCAN": -22.7}, "relaxation_volume_with_the_Fermi_level_at_the_conduction_band_Å3": {"HSE06": -20.2, "DD-r²SCAN": -19.9, "r²SCAN": -19.8}, "slopes_of_the_formation_energy": {"meV_per_%_of_biaxial_strain": {"(0 0 1)": {"HSE06": 79, "DD-r²SCAN": 82, "r²SCAN": 81}, "(0 1 0)": {"HSE06": 101, "DD-r²SCAN": 96, "r²SCAN": 95}, "(1 0 0)": {"HSE06": 353, "DD-r²SCAN": 351, "r²SCAN": 345}}, "meV_per_%_of_strain_under_uniaxial_stress": {"[1 1 0]": {"HSE06": 39, "DD-r²SCAN": 41, "r²SCAN": 41}, "[1 -1 0]": {"HSE06": 34, "DD-r²SCAN": 37, "r²SCAN": 36}, "[1 0 -1]": {"HSE06": 76, "DD-r²SCAN": 72, "r²SCAN": 70}, "[0 1 1]": {"HSE06": 222, "DD-r²SCAN": 218, "r²SCAN": 214}, "[1 0 1]": {"HSE06": 18, "DD-r²SCAN": 19, "r²SCAN": 19}, "[0 1 -1]": {"HSE06": 108, "DD-r²SCAN": 110, "r²SCAN": 109}}}}], "levels": [{"transition": "(+1/0)", "above_the_valence_band_eV": {"HSE06": 0.42, "DD-r²SCAN": 0.34, "r²SCAN": 0.15}, "growth_of_its_distance_from_the_valence_band_meV_per_GPa": {"HSE06": -13, "DD-r²SCAN": -13, "r²SCAN": -13}, "growth_of_its_distance_from_the_conduction_band_meV_per_GPa": {"HSE06": -5, "DD-r²SCAN": -4, "r²SCAN": -4}}, {"transition": "(0/-1)", "above_the_valence_band_eV": {"HSE06": 0.97, "DD-r²SCAN": 0.95, "r²SCAN": 0.7}, "growth_of_its_distance_from_the_valence_band_meV_per_GPa": {"HSE06": -15, "DD-r²SCAN": -15, "r²SCAN": -15}, "growth_of_its_distance_from_the_conduction_band_meV_per_GPa": {"HSE06": -3, "DD-r²SCAN": -2, "r²SCAN": -2}}], "agreement_of_the_methods": "Each of the defect's volumes and slopes has 3 methods. Of the 32 that aren't close to zero, they agree on every sign, and their range is a median 3% of the largest size. They agree on the order of the charges' volumes.", "series_in_HSE06": {"hydrostatic_pressure": {"volume_change_%": [-1.5, 0.0, 1.5], "pressure_GPa": [1.52, 0.0, -1.42], "band_gap_eV": [1.109, 1.136, 1.162], "charge_+1": {"change_in_formation_energy_meV": [-174, 0, 168], "the_same_at_the_conduction_band_meV": [-201, 0, 193], "mean_distance_from_C_to_its_4_nearest_Si_Å": [1.97, 1.981, 1.992], "mean_distance_from_N_to_its_3_nearest_Si_Å": [1.759, 1.764, 1.77]}, "charge_0": {"change_in_formation_energy_meV": [-194, 0, 186], "mean_distance_from_C_to_its_4_nearest_Si_Å": [1.958, 1.969, 1.979], "mean_distance_from_N_to_its_3_nearest_Si_Å": [1.759, 1.764, 1.769]}, "charge_-1": {"change_in_formation_energy_meV": [-217, 0, 208], "mean_distance_from_N_to_its_3_nearest_Si_Å": [1.763, 1.768, 1.773], "mean_distance_from_C_to_its_4_nearest_Si_Å": [1.953, 1.963, 1.973]}, "(+1/0)_above_the_valence_band_eV": [0.404, 0.424, 0.443], "(0/-1)_above_the_valence_band_eV": [0.943, 0.966, 0.988]}, "biaxial_strain_on_(0 0 1)_unless_another_is_named": {"strain_%": [-2.0, -1.0, 0.0, 1.0, 2.0], "stress_GPa": [-3.92, -1.9, 0.0, 1.8, 3.49], "volume_change_per_unit_strain": 1.26, "band_gap_eV": [0.89, 1.015, 1.136, 0.965, 0.8], "rise_of_the_valence_top_beyond_its_mean_slope_meV": [97, 46, 0, 86, 169], "what_spin–orbit_coupling_would_add_to_that_rise_meV": [0, 0, 0, -14, -15], "charge_+1": {"plane": ["(0 0 1)", "(0 0 1)", null, "(0 1 0)", "(0 1 0)"], "change_in_formation_energy_meV": [-591, -290, 0, 130, 248], "the_same_at_the_conduction_band_meV": [-837, -411, 0, -41, -89], "mean_distance_from_C_to_its_4_nearest_Si_Å": [1.962, 1.972, 1.981, 1.991, 2.0], "mean_distance_from_N_to_its_3_nearest_Si_Å": [1.754, 1.759, 1.764, 1.769, 1.773]}, "charge_0": {"plane": ["(0 0 1)", "(0 0 1)", null, "(0 1 0)", "(0 1 0)"], "change_in_formation_energy_meV": [-723, -353, 0, 60, 112], "mean_distance_from_C_to_its_4_nearest_Si_Å": [1.951, 1.96, 1.969, 1.977, 1.985], "mean_distance_from_N_to_its_3_nearest_Si_Å": [1.755, 1.76, 1.764, 1.768, 1.772]}, "charge_-1": {"plane": ["(1 0 0)", "(1 0 0)", null, "(0 0 1)", "(0 0 1)"], "change_in_formation_energy_meV": [-858, -414, 0, -15, -41], "mean_distance_from_N_to_its_3_nearest_Si_Å": [1.759, 1.764, 1.768, 1.772, 1.776], "mean_distance_from_C_to_its_4_nearest_Si_Å": [1.947, 1.955, 1.963, 1.971, 1.979]}, "(+1/0)_above_the_valence_band_eV": [0.292, 0.361, 0.424, 0.354, 0.288], "(0/-1)_above_the_valence_band_eV": [0.831, 0.906, 0.966, 0.892, 0.814], "notes": ["At +2%, (0/-1) lies in the conduction band, so the charge -1 isn't stable in the gap there, though the supercell holds it."]}, "uniaxial_stress_along_[1 1 0]_unless_another_is_named": {"strain_%": [-1.0, 0.0, 1.0], "stress_GPa": [-1.76, 0.0, 1.7], "volume_change_per_unit_strain": 0.59, "band_gap_eV": [1.027, 1.136, 1.048], "rise_of_the_valence_top_beyond_its_mean_slope_meV": [74, 0, 40], "what_spin–orbit_coupling_would_add_to_that_rise_meV": [-13, 0, -5], "charge_+1": {"direction": ["[1 -1 0]", null, "[1 0 -1]"], "change_in_formation_energy_meV": [-153, 0, 47], "the_same_at_the_conduction_band_meV": [-262, 0, -41], "mean_distance_from_C_to_its_4_nearest_Si_Å": [1.977, 1.981, 1.985], "mean_distance_from_N_to_its_3_nearest_Si_Å": [1.76, 1.764, 1.767]}, "charge_0": {"direction": ["[1 -1 0]", null, "[0 1 -1]"], "change_in_formation_energy_meV": [-232, 0, 12], "mean_distance_from_C_to_its_4_nearest_Si_Å": [1.964, 1.969, 1.972], "mean_distance_from_N_to_its_3_nearest_Si_Å": [1.76, 1.764, 1.766]}, "charge_-1": {"direction": ["[0 1 1]", null, "[1 0 1]"], "change_in_formation_energy_meV": [-306, 0, -24], "mean_distance_from_N_to_its_3_nearest_Si_Å": [1.764, 1.768, 1.77], "mean_distance_from_C_to_its_4_nearest_Si_Å": [1.96, 1.963, 1.966]}, "(+1/0)_above_the_valence_band_eV": [0.345, 0.424, 0.389], "(0/-1)_above_the_valence_band_eV": [0.892, 0.966, 0.93]}}, "run_times": ["HSE06 relaxation and search for lower states of the perfect supercell, in the DFT code (256 atoms): 48 s on one H200.", "HSE06 relaxation and search for lower states, in the DFT code, 3 runs (257 atoms): 51 to 55 s each on one H200.", "HSE06 relaxations and searches for lower states under strain of the perfect supercell, in the DFT code, 8 runs (256 atoms): 78 to 147 s each on one H200.", "HSE06 relaxations and searches for lower states under strain, in the DFT code, 3 runs (257 atoms): 349 to 410 s each on one H200.", "HSE06 relaxations and searches for lower states under strain of the perfect supercell, in the DFT code (256 atoms): 84 s on one H100.", "DD-r²SCAN relaxation and search for lower states of the perfect supercell, in the DFT code (256 atoms): 62 s on one H200.", "DD-r²SCAN relaxation and search for lower states, in the DFT code, 3 runs (257 atoms): 66 to 71 s each on one H200.", "r²SCAN relaxation and search for lower states of the perfect supercell, in the DFT code (256 atoms): 229 s on 16 vCPUs (AMD EPYC).", "r²SCAN relaxation and search for lower states, in the DFT code, 3 runs (257 atoms): 375 to 736 s each on 16 vCPUs (AMD EPYC, Intel Xeon)."]}